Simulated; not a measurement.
{"material": "amorphous Si₇₄La₁₆Ta₁₀ oxynitride with 35% N", "family": "silicate, aluminate and oxynitride glasses", "design": {"Al": 0, "Mg": 0, "Sr": 0, "La": 16, "Y": 0, "Sc": 0, "Ta": 10, "Ti": 0, "nitrogen": 35}, "nominal_atomic_percent": {"Si": 27.65, "La": 5.98, "Ta": 3.74, "O": 40.72, "N": 21.92}, "method": "One small cell of this glass, which a learned potential quenched from the melt. r²SCAN in the DFT code relaxed the atoms without spin, in a cell whose volume the potential had set, and HSE06 was run on the result. A gap lies between a cell's highest filled and lowest empty levels at Γ, so tail and defect states count. The formation energy is from the elements' crystals and O₂ and N₂ molecules, with no correction. The quench is many orders of magnitude faster than any real melt's, and the glass has no hydrogen or pores, so a deposited film may be denser or lighter. This composition may crystallise, unmix or lose nitrogen when it is really melted.", "check_against_measurements": "None of these values has been checked against measurements.", "atoms_in_the_cell": {"La": 5, "N": 18, "O": 34, "Si": 23, "Ta": 3}, "shows_crystalline_order": false, "formation_energy_ev_per_atom": -2.322, "r2scan_gap_ev": 2.788, "hse06_gap_ev": 3.79, "relaxation": {"converged": true, "steps": 7, "energy_change_ev": -0.2, "largest_force_left_ev_per_angstrom": 0.06}, "structure_from_the_learned_potential": {"cubic_cell_side_angstrom": 10.444, "positions_angstrom": {"La": [[10.282, 9.95, 3.006], [7.783, 3.288, 7.539], [2.629, 9.621, 6.966], [9.034, 4.85, 0.686], [1.817, 3.37, 3.543]], "N": [[7.412, 5.492, 2.63], [4.472, 9.463, 0.552], [5.826, 0.271, 2.971], [8.092, 1.062, 4.391], [7.056, 1.001, 6.896], [4.21, 4.971, 6.837], [2.904, 4.565, 1.55], [2.281, 6.97, 2.931], [4.387, 0.362, 5.743], [8.721, 3.964, 4.706], [2.009, 9.651, 1.959], [6.543, 9.219, 5.239], [4.295, 8.856, 3.471], [7.955, 8.326, 7.392], [4.423, 7.898, 6.993], [10.1, 4.443, 7.072], [2.377, 0.379, 9.644], [8.47, 2.895, 9.754]], "O": [[3.774, 5.018, 4.043], [0.826, 2.096, 8.283], [9.136, 6.69, 5.733], [6.747, 6.132, 7.872], [6.053, 3.953, 4.808], [6.543, 8.182, 1.926], [10.382, 0.933, 0.273], [6.529, 0.699, 10.24], [9.219, 9.523, 5.553], [1.934, 8.277, 10.017], [10.113, 7.675, 3.009], [1.058, 5.454, 9.986], [6.645, 8.593, 9.619], [0.641, 5.527, 4.606], [3.123, 3.95, 9.151], [8.831, 9.969, 9.275], [2.185, 6.652, 7.807], [0.233, 5.123, 2.229], [6.751, 6.056, 0.188], [1.355, 2.918, 0.267], [9.735, 1.978, 6.251], [5.836, 6.402, 5.121], [7.149, 2.849, 2.7], [4.44, 6.39, 9.184], [8.282, 0.677, 1.805], [1.801, 9.213, 4.609], [1.691, 2.973, 5.828], [4.755, 2.365, 7.513], [9.301, 7.344, 9.612], [4.836, 6.373, 1.976], [5.726, 4.148, 9.022], [10.433, 1.976, 3.621], [0.244, 8.196, 7.413], [4.937, 10.303, 8.319]], "Si": [[7.216, 1.223, 2.933], [4.91, 5.058, 5.238], [1.185, 1.529, 9.806], [9.257, 2.279, 4.703], [5.363, 0.892, 7.045], [8.188, 8.505, 9.046], [2.216, 4.287, 0.055], [5.95, 5.787, 9.235], [0.518, 2.959, 6.927], [5.285, 9.271, 2.098], [7.292, 4.198, 3.672], [0.642, 6.418, 3.149], [9.345, 8.147, 6.467], [3.786, 6.484, 7.654], [4.351, 3.784, 8.124], [5.614, 9.891, 9.764], [7.727, 10.403, 5.7], [2.684, 9.679, 0.399], [5.158, 9.989, 4.477], [6.42, 6.542, 1.798], [9.782, 5.176, 5.58], [2.602, 8.688, 3.26], [3.461, 5.789, 2.527]], "Ta": [[6.236, 7.671, 6.462], [0.831, 7.159, 9.075], [8.462, 1.1, 10.338]]}}, "structure_relaxed_by_dft": {"cubic_cell_side_angstrom": 10.444, "positions_angstrom": {"La": [[10.265, 9.953, 2.931], [7.723, 3.249, 7.531], [2.616, 9.597, 6.847], [9.028, 4.824, 0.686], [1.801, 3.381, 3.572]], "N": [[7.397, 5.49, 2.632], [4.45, 9.451, 0.551], [5.829, 0.262, 2.978], [8.069, 1.085, 4.432], [7.067, 0.95, 6.939], [4.254, 4.959, 6.845], [2.939, 4.548, 1.554], [2.271, 6.938, 2.945], [4.394, 0.357, 5.744], [8.725, 3.974, 4.714], [1.998, 9.6, 1.957], [6.546, 9.224, 5.249], [4.286, 8.866, 3.461], [7.975, 8.375, 7.35], [4.46, 7.878, 6.929], [10.082, 4.479, 7.091], [2.333, 0.391, 9.673], [8.451, 2.88, 9.758]], "O": [[3.798, 5.004, 4.039], [0.779, 2.146, 8.332], [9.096, 6.701, 5.698], [6.736, 6.178, 7.885], [6.064, 3.92, 4.832], [6.553, 8.198, 1.922], [10.357, 0.955, 0.324], [6.522, 0.672, 10.236], [9.263, 9.532, 5.523], [1.86, 8.275, 9.986], [10.109, 7.665, 2.999], [1.104, 5.461, 9.983], [6.651, 8.599, 9.572], [0.627, 5.531, 4.612], [3.126, 3.925, 9.146], [8.849, 10.005, 9.255], [2.215, 6.678, 7.761], [0.217, 5.101, 2.226], [6.744, 6.079, 0.196], [1.359, 2.931, 0.294], [9.718, 2.008, 6.282], [5.866, 6.365, 5.086], [7.163, 2.856, 2.718], [4.429, 6.405, 9.178], [8.267, 0.701, 1.821], [1.815, 9.181, 4.614], [1.68, 2.982, 5.869], [4.843, 2.362, 7.537], [9.326, 7.401, 9.572], [4.823, 6.414, 1.989], [5.729, 4.18, 9.044], [10.441, 1.974, 3.658], [0.264, 8.176, 7.367], [4.908, 10.286, 8.33]], "Si": [[7.212, 1.231, 2.964], [4.929, 5.035, 5.229], [1.152, 1.544, 9.838], [9.262, 2.285, 4.729], [5.376, 0.851, 7.072], [8.197, 8.555, 8.996], [2.239, 4.279, 0.07], [5.944, 5.816, 9.243], [0.5, 2.992, 6.964], [5.277, 9.272, 2.09], [7.299, 4.202, 3.694], [0.626, 6.403, 3.143], [9.362, 8.15, 6.44], [3.813, 6.485, 7.636], [4.38, 3.776, 8.139], [5.6, 9.876, 9.766], [7.756, 10.383, 5.724], [2.664, 9.68, 0.396], [5.161, 9.978, 4.469], [6.411, 6.556, 1.812], [9.769, 5.188, 5.587], [2.6, 8.648, 3.261], [3.466, 5.78, 2.53]], "Ta": [[6.273, 7.642, 6.421], [0.832, 7.12, 9.036], [8.444, 1.095, 10.357]]}}, "run_times": ["a learned potential's quench at 7 K/ps in LAMMPS, 4 melts to a run, 4 runs (399 to 404 atoms): 3,889 to 4,733 s each on 4 vCPUs (AMD EPYC).", "a learned potential's quench of 6 small cells in LAMMPS (83 atoms): 269 s on 4 vCPUs (AMD EPYC).", "r²SCAN relaxation, 6 runs (78 to 83 atoms): 41 to 240 s each on 16 vCPUs (Intel Xeon).", "r²SCAN single point, 6 runs (78 to 83 atoms): 10 to 16 s each on 16 vCPUs (Intel Xeon).", "HSE06 single point, 6 runs (78 to 83 atoms): 21 to 34 s each on 16 vCPUs (Intel Xeon)."]}